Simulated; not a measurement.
{"formula": "Ba3LaRhO6", "space_group": "R-3c", "property": "lattice thermal conductivity", "of": {"temperature_K": 300}, "method": {"name": "the phonons' Boltzmann equation with three-phonon, four-phonon and isotope scattering, and wave-like tunnelling between branches, on forces from r²SCAN", "program": "The DFT code, phono3py 4.13 and FourPhonon 1.3, with our own scripts for the force constants", "known_error": "In our test of r²SCAN near 300 K on 44 crystals that are bonded in three dimensions, it lay typically 13% above single crystals' measured values and 50% above polycrystals', and one in ten was off by a factor of 2."}, "notes": ["The crystal is taken as perfectly ordered, and any mixing of its elements on one kind of site, as in a solid solution, would usually lower the conductivity, and greatly if their masses differ widely.", "The conductivity is a mean over directions, for the perfect lattice as it is at 0 K, whether or not that survives to this temperature.", "The force constants were fitted to the forces in 64 randomly displaced supercells, with Born charges found by perturbation theory with r²SCAN.", "The strongest bonds set the cubic forces' share, which says little of a loosely held atom.", "The carriers' medians are weighted by the heat that each mode carries, and that of the free path needn't be the product of the other two. These medians follow whichever modes still carry the heat, so more scattering can raise them.", "Branches are counted from the lowest at each wavevector.", "The phonons' mesh has 375 wavevectors, and a listed mode's share of the heat is that of all its equivalent wavevectors together. The modes nearest Γ also stand for the longer waves that the mesh misses, so their shares, and those of the lowest frequencies, depend on the mesh.", "Tunnelling between branches is in the conductivity, and is left out of the shares of the heat and of the medians.", "Wavevectors q are in the reciprocal axes of the conventional cell.", "The remaining notes are on the crystal's structure and ground state.", "In our tests on compounds of Rh, Ir, Pd, Pt or Au with oxygen or a halogen, the gap in r²SCAN was typically 30 to 50% narrower than HSE06's, which may itself be too wide."], "values": {"conductivity_W_per_m_K": 4.4, "conductivity_by_axis_W_per_m_K": {"a": 3.8, "b": 3.8, "c": 5.7}, "isotopically_pure_conductivity_W_per_m_K": 4.5, "conductivity_in_100_nm_grains_W_per_m_K": 3.2, "conductivity_by_axis_within_one_100_nm_grain_W_per_m_K": {"a": 2.7, "b": 2.7, "c": 4.3}, "frequency_below_which_heat_is_carried_in_100_nm_grains_cm-1": {"50%": 69, "90%": 203}, "percent_of_heat_by_the_lowest_three_branches_in_100_nm_grains": 52, "lattice_thermal_diffusivity_mm2_per_s": 2.1, "isochoric_heat_capacity_MJ_per_m3_K": 2.14, "heat_carriers": {"median_free_path_nm": 30, "median_speed_km_per_s": 2.5, "median_lifetime_ps": 9.4, "percent_of_heat_capacity_that_carries_half_the_heat": 1.1}, "frequency_below_which_heat_is_carried_cm-1": {"50%": 56, "90%": 163}, "percent_of_heat_by_frequency_cm-1": {"0 to 25": 11, "25 to 50": 35, "50 to 75": 22, "75 to 100": 8, "100 to 125": 9, "125 to 150": 2, "150 to 175": 4, "175 to 200": 1, "200 to 225": 2, "225 to 250": 1, "over 250": 5}, "percent_of_heat_by_branch": {"1": 20, "2": 22, "3": 23, "4": 3, "5": 2, "6": 1, "7 to 66": 30}, "modes_that_carry_the_most_heat": [{"branch": 3, "at": "q = (1/5, 0, 0)", "equivalent_wavevectors": 6, "frequency_cm-1": 35, "speed_km_per_s": 4.7, "lifetime_ps": 30, "percent_of_heat": 5.7}, {"branch": 1, "at": "q = (1/5, 0, 0)", "equivalent_wavevectors": 6, "frequency_cm-1": 18, "speed_km_per_s": 2.5, "lifetime_ps": 72, "percent_of_heat": 3.9}, {"branch": 3, "at": "q = (0, 0, 1/5)", "equivalent_wavevectors": 2, "frequency_cm-1": 31, "speed_km_per_s": 5.4, "lifetime_ps": 46, "percent_of_heat": 3.0}, {"branch": 2, "at": "q = (1/5, 0, 0)", "equivalent_wavevectors": 6, "frequency_cm-1": 20, "speed_km_per_s": 2.6, "lifetime_ps": 47, "percent_of_heat": 2.8}, {"branch": 3, "at": "q = (0, 1/5, 1/5)", "equivalent_wavevectors": 6, "frequency_cm-1": 45, "speed_km_per_s": 4.7, "lifetime_ps": 17, "percent_of_heat": 2.6}, {"branch": 3, "at": "q = (1/5, 0, 1/5)", "equivalent_wavevectors": 6, "frequency_cm-1": 47, "speed_km_per_s": 4.8, "lifetime_ps": 16, "percent_of_heat": 2.5}, {"branch": 2, "at": "q = (0, 1/5, 1/5)", "equivalent_wavevectors": 6, "frequency_cm-1": 27, "speed_km_per_s": 2.8, "lifetime_ps": 42, "percent_of_heat": 2.2}, {"branch": 2, "at": "q = (1/5, 0, 1/5)", "equivalent_wavevectors": 6, "frequency_cm-1": 26, "speed_km_per_s": 2.7, "lifetime_ps": 41, "percent_of_heat": 2.1}], "heat_capacity_weighted_anharmonic_linewidth_percent_of_frequency": 2.1, "cubic_forces_at_classical_thermal_displacements_percent_of_harmonic": 16, "four_phonon_percent_of_heat_carrying_phonons_scattering": 4, "tunnelling_percent_of_conductivity": 9}, "structure": {"cell": {"a": 10.356, "c": 11.926}, "sites": [["Ba", "18e", 0.3692, 0, 0.25], ["La", "6a", 0, 0, 0.25], ["Rh", "6b", 0, 0, 0], ["O", "36f", 0.0203, 0.1736, 0.3934]], "relaxed_in": "r²SCAN", "starting_structure": "a guess, made by putting other elements into another crystal's structure, and relaxing or resizing it with learned potentials"}, "ground_state": {"method": "r²SCAN", "program": "dft", "energy_above_hull_meV_per_atom": 0, "magnetic_order": "none"}, "notes_on_the_results": {"notes": ["The conductivity would be 4% higher without four-phonon scattering, and unchanged in the relaxation-time approximation.", "Our own correction for the longest sound waves, which phono3py's mesh samples poorly, gives 12% of the conductivity.", "The grains' walls are taken to scatter every phonon. The conductivity in grains includes 0.39 W/(m K) of tunnelling, which was calculated again with the walls' scattering added to the modes' widths. The values by axis within one grain include tunnelling.", "Tunnelling isn't calculated again for the mean values without four-phonon scattering and with one isotope of each element, but is held at 0.39 W/(m K).", "By the fitted force constants, the lowest optical mode at Γ is 76 cm⁻¹, moving the atoms mostly perpendicular to c, with 55% of its kinetic energy on Ba and 40% on La; and the lowest mode of the waves that double the cell, at q = (1/2, 0, 1/2), is 54 cm⁻¹, moving the atoms mostly perpendicular to c, with 62% of its kinetic energy on Ba and 22% on La. A mode can be low because its atoms are heavy, so these shares needn't show which atom is held most loosely.", "A separate calculation of its harmonic spectrum, by frozen waves, found no imaginary mode at its own wavevectors."]}, "run_times": {"this_property": ["Drawing of randomly displaced supercells: 2 s on 4 vCPUs (AMD EPYC).", "r²SCAN single point, 68 runs: from 8 s (66 atoms, 4 k-points) to 47 s (110 atoms, 2×2×2 k-mesh) on 16 vCPUs (AMD EPYC), summing to 19 min.", "r²SCAN DFPT permittivity and Born charges with their ground state (22 atoms, 54 k-points, further k-points of its own for the field's response): 20 s on 16 vCPUs (AMD EPYC).", "phono3py and FourPhonon, phonon Boltzmann transport with three-phonon scattering and randomly sampled four-phonon processes, after a fit of force constants to given forces (22 atoms, 375 three-phonon q-points): 7.3 min on 16 vCPUs (Intel Xeon).", "Together these used 7.0 vCPU-hours."]}}